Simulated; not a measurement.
{"formula": "YMgO(BO3)", "space_group": "Pnma", "property": "orbital make-up of the electronic states", "method": {"name": "r²SCAN, with Löwdin's projections of the states", "program": "our DFT code", "known_error": "In our tests on 61 crystals, our DFT code and VASP agreed within 0.05 eV on a centre and 1 point on a share nine times in ten, but another choice of orbitals often changes a share by 10 to 60% of itself, and typically moves a centre by 0.1 eV, or by 0.3 for an early metal's d and 0.7 for a metal's p."}, "notes": ["Our DFT code projects the states on free atoms' orbitals, made orthogonal by Löwdin's method, and our own script averages over energy, so counts and shares are approximate.", "A shell's centre is the mean energy of the middle 80% of its filled states, over all its element's atoms, and its marks are the means around their 10% and 90% points. Its count includes its share of the bonds, so a formally empty shell has one too.", "What a shell has below the lowest energy that is counted, as in the 2s bands of N, O and F, is left out, so its count can be short.", "Energies are from the valence-band top, and states are counted down to −12 eV. A shell may have gaps between its marks, so its centre is a mean and needn't be a level. Weight in a distant band can pull a mark far out, and the centre too.", "The shares of the highest filled and the lowest empty state are means over any states that are degenerate with them. Those within 0.3 eV can differ, since a flatter band nearby can outweigh that state.", "The d shell of Y is wide enough to take in part of the neighbours' states, so its weight in the filled states can be too high.", "The remaining notes are on the crystal's structure and ground state.", "The gap in r²SCAN is typically 20 to 30% too narrow, by our tests."], "caution": "Some of these results are doubtful; see the notes after them.", "structure": {"cell": {"a": 9.782, "b": 3.459, "c": 9.491}, "sites": [["Mg", "4c", 0.0884, 0.25, 0.1953], ["Y", "4c", 0.1203, 0.25, 0.5925], ["B", "4c", 0.1764, 0.25, 0.8821], ["O", "4c", 0.0104, 0.25, 0.386], ["O", "4c", 0.0404, 0.25, 0.8436], ["O", "4c", 0.2169, 0.25, 0.0224], ["O", "4c", 0.2732, 0.25, 0.7745]], "relaxed_in": "r²SCAN", "starting_structure": "a guess, made by putting other elements into a known structure and scaling its cell"}, "values": {"filled_shells": {"Y 4d": {"electrons_per_atom": 1.2, "centre_eV": -2.42, "lower_mark_eV": -5.0, "upper_mark_eV": -0.7}, "B 2p": {"electrons_per_atom": 1.0, "centre_eV": -4.3, "lower_mark_eV": -5.1, "upper_mark_eV": -3.0}, "O 2p": {"electrons_per_atom": 5.1, "centre_eV": -2.29, "lower_mark_eV": -5.2, "upper_mark_eV": -0.5}}, "shares_within_0.3_eV_of_the_valence_band_top_percent": {"O 2p": 95, "Y 4d": 2, "the rest": 2}, "shares_within_0.3_eV_of_the_conduction_band_bottom_percent": {"Y 4d": 13, "O 2p": 4, "the rest": 83}, "shares_of_the_highest_filled_state_percent": {"O 2p": 98, "the rest": 2}, "shares_of_the_lowest_empty_state_percent": {"Y 4d": 3, "O 2p": 2, "the rest": 95}}, "ground_state": {"method": "r²SCAN", "program": "our DFT code", "energy_above_hull_meV_per_atom": 60, "magnetic_order": "none"}, "notes_on_the_results": {"notes": ["The rest of the states lies in shells that aren't named, such as most elements' outer s, or in no orbital, as between the atoms. At the conduction-band bottom it is so large that the named shells are a poor description. Most metals' empty p shells aren't projected on, so their neighbours' counts and shares take in part of that weight."]}, "run_times": {"this_property": ["Our DFT code, r²SCAN single point with density of states (28 atoms, 63 k-points, 576-point k-mesh for the density of states): 39 s on 16 vCPUs (AMD EPYC)."]}}